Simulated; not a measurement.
{"material": "Pm-3m LaAlO₃(100) on Pnma Cd₂GeAs₄(001)", "family": "junctions of semiconductors and insulators", "design": {"substrate": "Cd2GeAs4", "film": "LaAlO3 Pm-3m", "fit": 1}, "method": "One abrupt interface between two stoichiometric slabs in vacuum, at 0 K, with the film strained to the substrate. Indices are on the axes of each space group's standard setting. Each crystal was relaxed beforehand in r²SCAN+rVV10 in VASP. The learned potential PET-MAD ranked its faces and endings, and with D3 chose the arrangement, and but for magnetic metals and some other magnets set the film's thinning and inner displacements and each slab's far face, which DFT holds as they are. r²SCAN+rVV10 in our DFT code (PAW, 480 eV, dipole correction) relaxed up to 6 Å on each side of the interface, and the same atoms of each slab alone, for up to three pairs of endings. The values are those of the pair with the highest work of separation less the cost of its two cuts, which is the potential's less what the bare slabs gain in DFT. Band edges are those of the unstrained bulk crystals in HSE06, plus any spin–orbit shift, lined up by the atoms' potentials in each slab's middle, and followed to the interface along any field there. The spin–orbit shifts of Cd₂GeAs₄ and LaAlO₃ are from r²SCAN in VASP.", "check_against_measurements": {"summary": "The valence offsets were compared with published measurements on 103 pairs, whatever face was measured, and the conduction offsets on 40, many of them derived from measured gaps. They were 0.91 and 0.93 eV off (root mean square). Half of the valence offsets were within 0.38 eV, but 19 missed by over 1 eV, and the worst by 3.9 eV. Sorted afterwards, those with a face that is said to be made neutral by a partly filled plane, or with a warning of a field, did no better than predicting no change, and those with a gap of over 6 eV were about 1.2 eV off. The work and the dipole are unchecked. About a fifth of the library was added after this comparison: most of its magnets, ordered alloys and semimetals, every crystal of over 24 atoms, and those with Pr, Nd or a noble gas.", "properties": {"valence offset": {"bar": "missed, with a mean error in a change of 0.92 eV, against a bar of 0.35 and 1.76 for predicting no change", "least_change_taken_as_resolved": "0.95 eV"}, "conduction offset": {"bar": "missed, with a mean error in a change of 0.70 eV, against a bar of 0.35 and 1.42 for predicting no change", "least_change_taken_as_resolved": "0.95 eV"}}}, "warnings": ["Only those faces of Cd₂GeAs₄ that have small cells were tried, so it may have one of lower energy.", "Nothing tests how far the two crystals would react in time, or whether this interface could be grown. Other faces, endings or oxygen contents can give very different values."], "caution": "Some of these results are doubtful; see the notes after them.", "substrate": {"formula": "Cd2GeAs4", "space_group": "Pnma", "lattice_lengths_A": [7.23, 7.416, 12.73], "face": "(001)", "cells_in_the_ending": 1, "outer_planes_before_relaxing": "As₂, Cd₂ at 0.6 Å, GeAs at 1.2 Å, As at 1.7 Å", "on_the_relaxed_bare_face": "each element's outermost atom lies at a depth of 0.0 Å for As, 1.2 Å for Cd and 1.3 Å for Ge", "hse06_gap_eV": 0.73, "r2scan_rvv10_gap_without_spin_orbit_coupling_eV": 0.57, "spin_orbit_coupling_included": true, "bare_ionisation_energy_eV": 4.81, "bare_electron_affinity_eV": 4.08}, "film": {"formula": "LaAlO3", "space_group": "Pm-3m", "lattice_lengths_A": [3.775, 3.775, 3.775], "face": "(100)", "cells_in_the_ending": 4, "outer_planes_before_relaxing": "O, La₄O₄ at 1.9 Å", "on_the_relaxed_bare_face": "each element's outermost atom lies at a depth of 0.0 Å for O, 1.3 Å for La and 3.4 Å for Al", "note": "The lattice lengths are the unstrained crystal's, and the bare levels the strained film's.", "hse06_gap_eV": 4.87, "r2scan_rvv10_gap_without_spin_orbit_coupling_eV": 4.0, "spin_orbit_coupling_included": true, "bare_ionisation_energy_eV": 6.31, "bare_electron_affinity_eV": 1.44}, "fit": "4 cells of LaAlO₃(100) on 1 of Cd₂GeAs₄(001), with [001] along [100], in 53.6 Å² and 156 atoms; the film is strained by −1.8% and −4.2% in the plane and +2.5% along its normal", "values": {"valence_offset_eV": -3.23, "conduction_offset_eV": 0.91, "work_of_separation_J_per_m2": 0.93, "shortest_distance_across_A": 2.19, "interface_dipole_eV": -1.73, "alignment": "straddling (type I), with the lower conduction edge in Cd₂GeAs₄ and the higher valence edge in Cd₂GeAs₄"}, "standard_errors": {}, "definitions": {"valence_offset_eV": "The film's valence edge less the substrate's.", "conduction_offset_eV": "The film's conduction edge less the substrate's.", "work_of_separation_J_per_m2": "The energy to part the interface into two relaxed slabs, with the film still strained.", "shortest_distance_across_A": "The shortest distance between an atom of the substrate and one of the film.", "interface_dipole_eV": "How far joining raises the film's levels against the substrate's, from where a common vacuum level puts them."}, "search": ["the learned potential PET-MAD, with D3's dispersion, relaxed 30 placings of 3 pairs of endings, and has a work of separation of 1.02 J/m² for this one", "Cd₂GeAs₄ ends, before relaxing and in one cell of its face, in As₂, Cd₂ at 0.6 Å, GeAs at 1.2 Å, As at 1.7 Å", "LaAlO₃(100) is made neutral by a partly filled outer plane, and ends, before relaxing and in 4 cells of its face, in O, La₄O₄ at 1.9 Å"], "other_endings": ["in the same DFT with LaAlO₃ ending in Al₄O₇, La₄O₄ at 1.9 Å, which ranks 0.41 J/m² behind: valence offset −2.70 eV, conduction offset +1.44 eV, dipole −0.41 eV and work of separation 0.53 J/m², with a bare ionisation energy of 7.10 eV for LaAlO₃ and O–Cd nearest across (its joined cell's furthest atom, of O, moved 0.45 Å)", "in the same DFT with LaAlO₃ ending in La₂O₂, Al₄O₈ at 1.9 Å, which ranks 0.51 J/m² behind: valence offset −2.59 eV, conduction offset +1.55 eV, dipole −2.52 eV and work of separation 0.64 J/m², with a bare ionisation energy of 4.88 eV for LaAlO₃ and O–As nearest across (its joined cell's furthest atom, of Cd, moved 0.68 Å)"], "bonding": "shortest distance across 2.19 Å (O–Cd, the film's atom first); contacts within 1.17 times their covalent radii and 0.7 Å of both atoms' shortest: O–Cd 3.7 per nm² at 2.19 Å, La–As 7.5 per nm² at 3.35–3.45 Å", "structure": {"cell_A": [[7.23, 0.0, 0.0], [0.0, 7.416, 0.0], [0.0, 0.0, 57.6]], "symbols": "As As Cd Cd Ge As As As As Ge Cd Cd As As As As Cd Cd Ge As As As As Ge Cd Cd As As As As Cd Cd Ge As As As As Ge Cd Cd As As As As Cd Cd Ge As As As As Ge Cd Cd As As Al O O Al O O Al O O Al O La O La O La O La O Al O O Al O O Al O O Al O O La O La O La O La O Al O O Al O O Al O O Al O O La O La O La O La O Al O O Al O O Al O O Al O O La O La O La O La O Al O O Al O O Al O O Al O O La O La O La O La O O", "substrate_atoms": 56, "positions_from_the_learned_potential_A": [[0.28, 3.78, 6.83], [0.27, 7.35, 6.83], [2.63, 0.0, 7.96], [2.63, 3.7, 7.97], [6.76, 1.86, 8.14], [6.48, 5.56, 8.17], [4.38, 1.85, 8.71], [2.92, 5.56, 9.88], [0.81, 1.85, 10.25], [0.54, 5.56, 10.29], [4.31, 0.21, 10.91], [4.31, 3.51, 10.91], [6.9, 3.62, 11.48], [6.9, 0.08, 11.48], [3.29, 3.61, 13.36], [3.29, 0.1, 13.36], [0.67, 0.19, 13.93], [0.67, 3.52, 13.93], [4.19, 5.56, 14.54], [4.44, 1.85, 14.61], [6.56, 5.56, 15.08], [0.68, 1.85, 16.1], [2.79, 5.56, 16.57], [3.04, 1.85, 16.64], [6.56, 7.23, 17.24], [6.56, 3.9, 17.24], [3.94, 3.81, 17.82], [3.94, 7.32, 17.82], [0.33, 3.81, 19.73], [0.33, 7.32, 19.73], [2.95, 7.23, 20.3], [2.95, 3.9, 20.3], [6.65, 1.85, 20.9], [6.4, 5.56, 20.97], [4.29, 1.85, 21.44], [2.94, 5.56, 22.47], [0.83, 1.85, 22.94], [0.58, 5.56, 23.01], [4.28, 0.19, 23.61], [4.28, 3.52, 23.61], [6.91, 3.61, 24.18], [6.91, 0.1, 24.18], [3.26, 3.61, 26.06], [3.25, 0.1, 26.06], [0.66, 0.25, 26.68], [0.67, 3.47, 26.68], [4.18, 5.56, 27.2], [4.46, 1.85, 27.24], [6.55, 5.56, 27.56], [0.79, 1.85, 29.0], [2.91, 5.55, 29.31], [3.2, 1.85, 29.34], [6.64, 7.14, 29.8], [6.64, 3.99, 29.8], [4.09, 3.77, 30.52], [4.08, 7.34, 30.52], [1.96, 0.03, 50.7], [1.82, 5.48, 50.73], [3.79, 0.03, 50.77], [5.62, 0.03, 50.7], [5.77, 5.48, 50.73], [0.18, 0.03, 50.64], [2.1, 3.74, 50.59], [1.82, 1.99, 50.73], [3.79, 3.74, 50.5], [5.48, 3.74, 50.59], [5.77, 1.99, 50.73], [3.79, 5.63, 48.82], [2.05, 0.03, 48.8], [0.18, 5.67, 48.8], [5.54, 0.03, 48.8], [3.79, 1.85, 48.82], [1.8, 3.73, 48.79], [0.18, 1.8, 48.8], [5.79, 3.73, 48.79], [2.0, 0.03, 46.84], [2.0, 5.59, 46.86], [3.79, 0.03, 46.83], [5.59, 0.03, 46.84], [5.59, 5.59, 46.86], [0.18, 0.02, 46.9], [1.97, 3.73, 46.87], [2.0, 1.88, 46.86], [3.79, 3.73, 46.97], [5.62, 3.73, 46.87], [5.59, 1.88, 46.86], [0.18, 3.74, 46.75], [3.79, 5.59, 44.94], [1.99, 0.03, 44.94], [0.18, 5.59, 44.94], [5.6, 0.03, 44.94], [3.79, 1.88, 44.94], [1.99, 3.74, 44.94], [0.18, 1.88, 44.94], [5.6, 3.74, 44.94], [1.99, 0.03, 43.01], [1.99, 5.59, 43.01], [3.79, 0.03, 43.01], [5.6, 0.03, 43.01], [5.6, 5.59, 43.01], [0.18, 0.03, 43.01], [1.99, 3.74, 43.01], [1.99, 1.88, 43.01], [3.79, 3.74, 43.01], [5.6, 3.74, 43.01], [5.6, 1.88, 43.01], [0.18, 3.74, 43.01], [3.79, 5.59, 41.07], [1.99, 0.03, 41.07], [0.18, 5.59, 41.07], [5.6, 0.03, 41.07], [3.79, 1.88, 41.07], [1.99, 3.74, 41.07], [0.18, 1.88, 41.07], [5.6, 3.74, 41.07], [1.99, 0.03, 39.14], [1.99, 5.59, 39.14], [3.79, 0.03, 39.14], [5.6, 0.03, 39.14], [5.6, 5.59, 39.14], [0.18, 0.03, 39.14], [1.99, 3.74, 39.14], [1.99, 1.88, 39.14], [3.79, 3.74, 39.14], [5.6, 3.74, 39.14], [5.6, 1.88, 39.14], [0.18, 3.74, 39.14], [3.79, 5.59, 37.22], [2.0, 0.02, 37.21], [0.18, 5.59, 37.23], [5.59, 0.02, 37.21], [3.79, 1.88, 37.24], [1.99, 3.74, 37.21], [0.18, 1.88, 37.24], [5.59, 3.74, 37.21], [1.98, 0.02, 35.27], [1.88, 5.59, 35.27], [3.79, 7.31, 35.24], [5.6, 0.02, 35.27], [5.71, 5.59, 35.26], [0.18, 0.19, 35.31], [1.98, 3.74, 35.27], [2.13, 1.88, 35.29], [3.79, 3.87, 35.25], [5.6, 3.74, 35.27], [5.46, 1.88, 35.29], [0.18, 3.57, 35.31], [3.79, 5.59, 33.4], [1.96, 0.08, 33.34], [0.18, 5.59, 33.3], [5.62, 0.09, 33.33], [3.78, 1.88, 33.38], [1.97, 3.69, 33.34], [0.18, 1.88, 33.48], [5.62, 3.68, 33.34], [0.08, 5.57, 31.14]], "relaxed_positions_A": [[0.28, 3.78, 6.83], [0.27, 7.35, 6.83], [2.63, 0.0, 7.96], [2.63, 3.7, 7.97], [6.76, 1.86, 8.14], [6.48, 5.56, 8.17], [4.38, 1.85, 8.71], [2.92, 5.56, 9.88], [0.81, 1.85, 10.25], [0.54, 5.56, 10.29], [4.31, 0.21, 10.91], [4.31, 3.51, 10.91], [6.9, 3.62, 11.48], [6.9, 0.08, 11.48], [3.29, 3.61, 13.36], [3.29, 0.1, 13.36], [0.67, 0.19, 13.93], [0.67, 3.52, 13.93], [4.19, 5.56, 14.54], [4.44, 1.85, 14.61], [6.56, 5.56, 15.08], [0.68, 1.85, 16.1], [2.79, 5.56, 16.57], [3.04, 1.85, 16.64], [6.56, 7.23, 17.24], [6.56, 3.9, 17.24], [3.94, 3.81, 17.82], [3.94, 7.32, 17.82], [0.33, 3.81, 19.73], [0.33, 7.32, 19.73], [2.95, 7.23, 20.3], [2.95, 3.9, 20.3], [6.65, 1.85, 20.9], [6.4, 5.56, 20.97], [4.29, 1.85, 21.44], [2.94, 5.56, 22.47], [0.83, 1.85, 22.94], [0.58, 5.56, 23.01], [4.28, 0.19, 23.61], [4.28, 3.52, 23.61], [6.91, 3.61, 24.18], [6.91, 0.1, 24.18], [3.25, 3.59, 26.07], [3.25, 0.12, 26.07], [0.65, 0.28, 26.68], [0.65, 3.43, 26.68], [4.18, 5.56, 27.2], [4.45, 1.85, 27.29], [6.55, 5.56, 27.56], [0.74, 1.86, 29.02], [2.89, 5.56, 29.32], [3.16, 1.86, 29.37], [6.6, 7.13, 29.81], [6.6, 4.0, 29.81], [4.04, 3.79, 30.57], [4.04, 7.34, 30.57], [1.97, 0.03, 50.78], [1.83, 5.48, 50.82], [3.8, 0.03, 50.86], [5.63, 0.03, 50.78], [5.78, 5.48, 50.82], [0.19, 0.03, 50.72], [2.11, 3.73, 50.68], [1.83, 1.99, 50.82], [3.8, 3.74, 50.58], [5.49, 3.73, 50.68], [5.78, 1.99, 50.82], [3.8, 5.63, 48.91], [2.06, 0.02, 48.89], [0.19, 5.67, 48.89], [5.55, 0.02, 48.89], [3.8, 1.84, 48.9], [1.8, 3.73, 48.88], [0.19, 1.8, 48.88], [5.8, 3.73, 48.88], [2.01, 0.03, 46.93], [2.01, 5.59, 46.95], [3.8, 0.03, 46.91], [5.6, 0.03, 46.93], [5.6, 5.59, 46.95], [0.19, 0.02, 46.98], [1.98, 3.73, 46.95], [2.0, 1.88, 46.95], [3.8, 3.73, 47.06], [5.63, 3.73, 46.95], [5.6, 1.87, 46.95], [0.19, 3.74, 46.84], [3.8, 5.59, 45.03], [2.0, 0.03, 45.03], [0.19, 5.59, 45.03], [5.61, 0.03, 45.03], [3.8, 1.88, 45.03], [2.0, 3.73, 45.03], [0.19, 1.88, 45.03], [5.61, 3.73, 45.03], [2.0, 0.03, 43.09], [2.0, 5.59, 43.09], [3.8, 0.03, 43.09], [5.61, 0.03, 43.09], [5.61, 5.59, 43.09], [0.19, 0.03, 43.09], [2.0, 3.73, 43.09], [2.0, 1.88, 43.09], [3.8, 3.73, 43.09], [5.61, 3.73, 43.09], [5.61, 1.88, 43.09], [0.19, 3.73, 43.09], [3.8, 5.59, 41.16], [2.0, 0.03, 41.16], [0.19, 5.59, 41.16], [5.61, 0.03, 41.16], [3.8, 1.88, 41.16], [2.0, 3.73, 41.16], [0.19, 1.88, 41.16], [5.61, 3.73, 41.16], [2.0, 0.03, 39.23], [2.0, 5.59, 39.23], [3.8, 0.03, 39.22], [5.61, 0.03, 39.23], [5.61, 5.59, 39.23], [0.19, 0.03, 39.22], [2.0, 3.73, 39.23], [2.0, 1.88, 39.23], [3.8, 3.73, 39.22], [5.61, 3.73, 39.23], [5.61, 1.88, 39.23], [0.19, 3.73, 39.22], [3.8, 5.59, 37.29], [2.01, 0.03, 37.28], [0.19, 5.59, 37.28], [5.6, 0.02, 37.28], [3.8, 1.88, 37.3], [2.01, 3.73, 37.28], [0.19, 1.88, 37.32], [5.6, 3.74, 37.28], [2.0, 0.02, 35.32], [1.81, 5.59, 35.34], [3.8, 7.21, 35.3], [5.61, 0.02, 35.32], [5.81, 5.59, 35.31], [0.19, 0.28, 35.39], [2.0, 3.74, 35.32], [2.23, 1.88, 35.33], [3.81, 3.96, 35.31], [5.61, 3.74, 35.32], [5.38, 1.88, 35.35], [0.19, 3.49, 35.38], [3.8, 5.58, 33.41], [1.97, 0.07, 33.39], [0.19, 5.59, 33.3], [5.65, 0.1, 33.39], [3.8, 1.88, 33.4], [1.97, 3.7, 33.4], [0.19, 1.88, 33.51], [5.64, 3.66, 33.4], [0.06, 5.57, 31.17]], "largest_force_eV_per_A": 0.025}, "notes_on_the_results": {"warnings": ["In the slab of LaAlO₃, the elements' potentials have shifted from the bulk's by amounts that differ by 0.29 eV, and their mean places its edges.", "LaAlO₃'s bare levels, and so the dipole, are those of its partly filled plane, and may be far from a real surface's. So may the line-up, where the crystals hardly bond.", "The joined cell has rearranged, moving an atom of O in LaAlO₃ by 1.9 Å, and another search could end elsewhere.", "Alone, the slab of LaAlO₃ has rearranged, moving an atom of O by 2.6 Å. Its bare levels are that slab's, and the work is measured against it.", "The comparison with measurements had no search of the whole zone, and took every spin–orbit shift from r²SCAN, so it doesn't test how the edges of Cd₂GeAs₄ are found here."]}, "run_times": ["structure search with the learned potential PET-MAD and D3 (156 atoms): 408 s on 16 vCPUs (Intel Xeon).", "r²SCAN+rVV10 potentials and edges of a bulk crystal in our DFT code, 2 runs (5 to 28 atoms): 4 to 20 s each on 16 vCPUs (AMD EPYC).", "HSE06 band edges of a bulk crystal in our DFT code (28 atoms): 53 s on 60 vCPUs (AMD EPYC).", "HSE06 band edges of a bulk crystal in our DFT code (5 atoms): 5 s on 16 vCPUs (AMD EPYC).", "r²SCAN+rVV10 relaxation of a slab in our DFT code, 7 runs (56 to 156 atoms): 65 to 894 s each on 16 vCPUs (Intel Xeon).", "r²SCAN+rVV10 single point of a slab in our DFT code, 7 runs (56 to 156 atoms): 82 to 871 s each on 16 vCPUs (Intel Xeon).", "HSE06 band edges of Cd₂GeAs₄, at listed points and over the zone, in our DFT code (28 atoms): 30 s on 16 vCPUs (AMD EPYC).", "HSE06 band edges of LaAlO₃, at listed points and over the zone, in our DFT code (5 atoms): 9 s on 16 vCPUs (AMD EPYC)."]}